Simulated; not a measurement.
{"material": "Pm-3m ZrIr₃(110) on Pnma Sb₂S₃(100)", "family": "metals on semiconductors and insulators", "design": {"substrate": "Sb2S3", "film": "ZrIr3", "fit": 1}, "method": "One abrupt interface between two stoichiometric slabs in vacuum, at 0 K, with the film strained to the substrate. Indices are on the axes of each space group's standard setting. Each crystal was relaxed beforehand in r²SCAN+rVV10 in VASP. The learned potential PET-MAD ranked its faces and endings, and with D3 chose the arrangement, and but for magnetic metals and some other magnets set the film's thinning and inner displacements and each slab's far face, which DFT holds as they are. r²SCAN+rVV10 in our DFT code (PAW, 480 eV, dipole correction) relaxed up to 6 Å on each side of the interface, and the same atoms of each slab alone, for up to three pairs of endings. The values are those of the pair with the highest work of separation less the cost of its two cuts, which is the potential's less what the bare slabs gain in DFT. Band edges are those of the unstrained bulk crystals in HSE06, plus any spin–orbit shift from r²SCAN in VASP, lined up by the atoms' potentials in each slab's middle, and followed to the interface along any field there.", "check_against_measurements": {"summary": "The barriers were compared with published measurements on 249 pairs, whatever face was measured and with a pair's two barriers related by its measured gap, and were 0.45 eV off for electrons and 0.53 for holes (root mean square), with the largest misses on wide gaps. Their differences between two substrates under one metal beat predicting none, though for electrons only narrowly without the gaps of over 5 eV, but those between two metals on one substrate didn't: they were 0.44 eV off against 0.38, though 70% of those measured at 0.2 eV or more had the right sign. The works were compared with those of 62 pairs, mostly from liquid drops on ceramics or glass and then raised by 28% (the median by which the solid metals' calculated surface energies exceed their liquids' measured surface tensions), and were 0.76 J/m² too high on average, most of all on nitrides, SiC and diamond, and their differences were worse than predicting none (1.04 against 0.54 J/m²). The dipole is unchecked. Where two metals' barriers were calculated to differ by 0.65 eV or more, the measured difference was typically a third of that, so a ranking of metals is the calculation's, and may not hold in real contacts. The 25 electron barriers that were calculated at 0.6 eV or less, with 1.5 eV or more for holes, were 0.5 eV too low on average. About a fifth of the library was added after this comparison: most of its magnets, ordered alloys and semimetals, every crystal of over 24 atoms, and those with Pr, Nd or a noble gas. Eleven electron barriers with those metals, seven of them Cr's, were then 0.77 eV off, or 0.43 without Cr on BN, which was 2.2 eV too low. Three more were stopped unfinished.", "properties": {"electron barrier": {"bar": "missed, with an error in a change of substrate of 0.63 eV, against a bar of 0.40 and 1.31 for predicting no change", "least_change_taken_as_resolved": "0.65 eV"}, "hole barrier": {"bar": "missed, with an error in a change of substrate of 0.80 eV, against a bar of 0.40 and 1.71 for predicting no change", "least_change_taken_as_resolved": "0.8 eV"}}, "failed": {"a barrier's change between two metals on one substrate": "an error of 0.44 eV, against a bar of 0.40 and 0.38 for predicting no change", "work of separation": "an error in a change of 1.04 J/m², against a bar of 0.45 and 0.54 for predicting no change"}}, "known_limit": "Against measurements of liquid metals on crystals with a gap, this method's works of separation did worse than predicting no change. They are those of ideal, clean faces, and can be many times the measured ones, above all on diamond, SiC and nitrides.", "warnings": ["Nothing tests how far the two crystals would react in time, or whether this interface could be grown. Other faces, endings or oxygen contents can give very different values."], "caution": "Some of these results are doubtful; see the notes after them.", "substrate": {"formula": "Sb2S3", "space_group": "Pnma", "lattice_lengths_A": [11.443, 3.839, 11.22], "face": "(100)", "cells_in_the_ending": 1, "outer_planes_before_relaxing": "S, SbS at 0.8 Å, SbS at 1.9 Å, SbS at 2.8 Å", "on_the_relaxed_bare_face": "each element's outermost atom lies at a depth of 0.0 Å for S and 0.7 Å for Sb", "hse06_gap_eV": 1.78, "r2scan_rvv10_gap_without_spin_orbit_coupling_eV": 1.47, "spin_orbit_coupling_included": true, "bare_ionisation_energy_eV": 5.78, "bare_electron_affinity_eV": 4.0}, "film": {"formula": "ZrIr3", "space_group": "Pm-3m", "lattice_lengths_A": [3.943, 3.943, 3.943], "face": "(110)", "cells_in_the_ending": 1, "outer_planes_before_relaxing": "Ir₂, ZrIr at 1.4 Å, Ir₂ at 2.8 Å", "on_the_relaxed_bare_face": "each element's outermost atom lies at a depth of 0.0 Å for Ir and 1.3 Å for Zr", "note": "The lattice lengths are the unstrained crystal's, and the bare levels the strained film's.", "bare_work_function_eV": 4.71}, "fit": "2 cells of ZrIr₃(110) on 1 of Sb₂S₃(100), with [001] along [010], in 43.1 Å² and 80 atoms; the film is strained by +0.6% and −2.6% in the plane and +1.0% along its normal", "values": {"electron_barrier_eV": 0.72, "hole_barrier_eV": 1.07, "work_of_separation_J_per_m2": 2.41, "shortest_distance_across_A": 2.28, "interface_dipole_eV": -0.01}, "standard_errors": {"electron_barrier_eV": 0.2, "hole_barrier_eV": 0.2, "interface_dipole_eV": 0.19, "shortest_distance_across_A": 0.05}, "definitions": {"electron_barrier_eV": "The substrate's conduction edge less the Fermi level.", "hole_barrier_eV": "The Fermi level less the substrate's valence edge.", "work_of_separation_J_per_m2": "The energy to part the interface into two relaxed slabs, with the film still strained.", "shortest_distance_across_A": "The shortest distance between an atom of the substrate and one of the film.", "interface_dipole_eV": "How far joining raises the film's levels against the substrate's, from where a common vacuum level puts them.", "standard_errors": "Rough allowances for tied endings, a field in a slab, charge in r²SCAN's bands or a semimetal's gap on the k-mesh. They aren't statistical, and leave out the method's own error."}, "search": ["the learned potential PET-MAD, with D3's dispersion, relaxed 32 placings of 2 pairs of endings, and has a work of separation of 2.42 J/m² for this one", "Sb₂S₃ ends, before relaxing and in one cell of its face, in S, SbS at 0.8 Å, SbS at 1.9 Å, SbS at 2.8 Å", "ZrIr₃ ends, before relaxing and in one cell of its face, in Ir₂, ZrIr at 1.4 Å, Ir₂ at 2.8 Å"], "other_endings": ["in the same DFT with ZrIr₃ ending in ZrIr, Ir₂ at 1.4 Å, ZrIr at 2.8 Å, which ranks 0.02 J/m² behind: electron barrier 0.32 eV, hole barrier 1.47 eV, dipole −0.39 eV and work of separation 2.41 J/m², with a bare work function of 3.93 eV for ZrIr₃ and Ir–S nearest across (its joined cell's furthest atom, of Sb, moved 2.09 Å; less sure, for a rearranged joined cell and the start of a reaction or of mixing)", "another pair of endings ties with the first, in this ranking or in the potential's alone, so its values could have come first"], "bonding": "shortest distance across 2.28 Å (Ir–S, the film's atom first); contacts within 1.17 times their covalent radii and 0.7 Å of both atoms' shortest: Ir–S 11.6 per nm² at 2.28–2.39 Å, Ir–Sb 11.6 per nm² at 2.60–2.67 Å, Zr–S 2.3 per nm² at 2.73 Å", "structure": {"cell_A": [[3.839, 0.0, 0.0], [0.0, 11.22, 0.0], [0.0, 0.0, 50.4]], "symbols": "S Sb S S Sb Sb S S Sb S S Sb S S Sb Sb S S Sb S S Sb S S Sb Sb S S Sb S S Sb S S Sb Sb S S Sb S Zr Ir Ir Ir Zr Ir Ir Ir Zr Ir Ir Ir Zr Ir Ir Ir Zr Ir Ir Ir Zr Ir Ir Ir Zr Ir Ir Ir Zr Ir Ir Ir Zr Ir Ir Ir Zr Ir Ir Ir", "substrate_atoms": 40, "positions_from_the_learned_potential_A": [[0.95, 2.08, 7.45], [2.87, 0.43, 8.14], [2.87, 4.95, 8.2], [0.96, 9.77, 9.27], [0.95, 3.83, 9.38], [2.87, 7.6, 10.13], [2.87, 1.31, 10.41], [0.95, 6.25, 11.17], [0.95, 10.8, 11.51], [2.87, 9.02, 12.18], [0.96, 3.47, 13.18], [2.88, 5.22, 13.84], [2.88, 0.68, 14.11], [0.96, 6.98, 14.96], [0.96, 1.95, 15.2], [2.88, 9.27, 15.86], [2.88, 4.24, 16.1], [0.96, 10.54, 16.95], [0.96, 6.0, 17.22], [2.88, 7.75, 17.88], [0.96, 2.14, 18.91], [2.88, 0.39, 19.56], [2.88, 4.93, 19.83], [0.96, 9.85, 20.68], [0.96, 3.66, 20.92], [2.88, 7.56, 21.58], [2.88, 1.37, 21.82], [0.96, 6.29, 22.67], [0.96, 10.83, 22.94], [2.88, 9.08, 23.6], [0.97, 3.71, 24.78], [2.89, 5.46, 25.59], [2.86, 0.99, 25.29], [0.96, 6.97, 26.68], [0.88, 2.24, 26.74], [2.95, 10.15, 26.65], [2.87, 3.96, 27.81], [2.55, 0.49, 28.6], [1.11, 6.18, 29.08], [0.38, 9.07, 29.16], [1.05, 3.32, 42.95], [1.05, 6.12, 42.87], [2.97, 1.92, 41.65], [2.97, 4.71, 41.66], [1.05, 6.12, 40.18], [1.05, 3.32, 40.25], [2.97, 4.71, 38.79], [2.97, 1.92, 38.79], [1.05, 3.32, 37.39], [1.05, 6.12, 37.39], [2.97, 1.92, 35.98], [2.97, 4.72, 35.99], [1.05, 6.11, 34.59], [1.05, 3.32, 34.58], [2.96, 4.72, 33.15], [2.95, 1.95, 33.19], [1.05, 3.32, 31.75], [1.07, 6.11, 31.8], [2.96, 1.86, 30.46], [3.0, 4.66, 30.17], [1.05, 8.93, 42.95], [1.05, 0.51, 42.87], [2.97, 7.53, 41.65], [2.97, 10.32, 41.66], [1.05, 0.51, 40.18], [1.05, 8.93, 40.25], [2.97, 10.32, 38.79], [2.97, 7.53, 38.79], [1.05, 8.93, 37.39], [1.05, 0.51, 37.39], [2.97, 7.53, 35.98], [2.97, 10.33, 35.99], [1.05, 0.52, 34.58], [1.06, 8.92, 34.59], [2.97, 10.33, 33.2], [2.98, 7.51, 33.16], [1.07, 8.96, 31.83], [1.03, 0.53, 31.79], [3.03, 7.5, 30.4], [2.97, 10.43, 30.48]], "relaxed_positions_A": [[0.95, 2.08, 7.45], [2.87, 0.43, 8.14], [2.87, 4.95, 8.2], [0.96, 9.77, 9.27], [0.95, 3.83, 9.38], [2.87, 7.6, 10.13], [2.87, 1.31, 10.41], [0.95, 6.25, 11.17], [0.95, 10.8, 11.51], [2.87, 9.02, 12.18], [0.96, 3.47, 13.18], [2.88, 5.22, 13.84], [2.88, 0.68, 14.11], [0.96, 6.98, 14.96], [0.96, 1.95, 15.2], [2.88, 9.27, 15.86], [2.88, 4.24, 16.1], [0.96, 10.54, 16.95], [0.96, 6.0, 17.22], [2.88, 7.75, 17.88], [0.96, 2.14, 18.91], [2.88, 0.39, 19.56], [2.88, 4.93, 19.83], [0.96, 9.85, 20.68], [0.96, 3.66, 20.92], [2.88, 7.56, 21.58], [2.88, 1.37, 21.82], [0.96, 6.29, 22.67], [0.96, 10.83, 22.94], [2.88, 9.08, 23.6], [0.99, 3.71, 24.79], [2.89, 5.47, 25.58], [2.89, 0.92, 25.28], [1.0, 6.89, 26.78], [0.9, 2.22, 26.74], [2.91, 10.13, 26.7], [2.89, 3.93, 27.75], [2.63, 0.52, 28.66], [1.05, 6.17, 29.19], [0.42, 9.08, 29.27], [1.02, 3.36, 43.01], [1.02, 6.16, 42.94], [2.94, 1.97, 41.72], [2.94, 4.76, 41.72], [1.02, 6.17, 40.25], [1.02, 3.36, 40.32], [2.94, 4.76, 38.86], [2.94, 1.97, 38.86], [1.02, 3.36, 37.46], [1.02, 6.17, 37.46], [2.94, 1.96, 36.05], [2.94, 4.77, 36.05], [1.02, 6.16, 34.66], [1.02, 3.36, 34.63], [2.93, 4.77, 33.21], [2.92, 1.99, 33.25], [1.02, 3.36, 31.8], [1.02, 6.17, 31.87], [2.93, 1.92, 30.5], [2.96, 4.62, 30.04], [1.02, 8.97, 43.01], [1.02, 0.55, 42.94], [2.94, 7.58, 41.72], [2.94, 10.37, 41.72], [1.02, 0.56, 40.25], [1.02, 8.97, 40.32], [2.94, 10.37, 38.86], [2.94, 7.58, 38.86], [1.02, 8.97, 37.46], [1.02, 0.56, 37.46], [2.94, 7.57, 36.05], [2.94, 10.38, 36.05], [1.02, 0.57, 34.66], [1.02, 8.98, 34.66], [2.95, 10.39, 33.28], [2.95, 7.55, 33.24], [1.03, 9.0, 31.93], [1.0, 0.57, 31.86], [2.97, 7.56, 30.42], [2.95, 10.45, 30.54]], "largest_force_eV_per_A": 0.014}, "notes_on_the_results": {"warnings": ["The joined cell has rearranged, moving an atom of S in Sb₂S₃ by 2.1 Å, and another search could end elsewhere.", "The crystals have begun to react or mix, and the values include that. These atoms have lost at least half of their shortest bonds to their own crystal, and are bonded to the other: 1 Sb of Sb₂S₃ (from S to Ir)."]}, "run_times": ["structure search with the learned potential PET-MAD and D3 (80 atoms): 306 s on 16 vCPUs (AMD EPYC).", "r²SCAN+rVV10 potentials and edges of a bulk crystal in our DFT code (20 atoms): 6 s on 16 vCPUs (AMD EPYC).", "HSE06 band edges of a bulk crystal in our DFT code (20 atoms): 18 s on 16 vCPUs (AMD EPYC).", "r²SCAN+rVV10 relaxation of a slab in our DFT code, 5 runs (40 to 80 atoms): 30 to 448 s each on 16 vCPUs (AMD EPYC, Intel Xeon).", "r²SCAN+rVV10 single point of a slab in our DFT code, 5 runs (40 to 80 atoms): 37 to 312 s each on 16 vCPUs (AMD EPYC, Intel Xeon)."]}